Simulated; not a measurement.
{"material": "P-3m1 SrZn₂As₂(0001) on P-3m1 Ac₂O₃(0001)", "family": "junctions of semiconductors and insulators", "design": {"substrate": "Ac2O3", "film": "SrZn2As2", "fit": 1}, "method": "One abrupt interface between two stoichiometric slabs in vacuum, at 0 K, with the film strained to the substrate. Indices are on the axes of each space group's standard setting. Each crystal was relaxed beforehand in r²SCAN+rVV10 in VASP. The learned potential PET-MAD ranked its faces and endings, and with D3 chose the arrangement, and but for magnetic metals and some other magnets set the film's thinning and inner displacements and each slab's far face, which DFT holds as they are. r²SCAN+rVV10 in our DFT code (PAW, 480 eV, dipole correction) relaxed up to 6 Å on each side of the interface, and the same atoms of each slab alone, for up to three pairs of endings. The values are those of the pair with the highest work of separation less the cost of its two cuts, which is the potential's less what the bare slabs gain in DFT. Band edges are those of the unstrained bulk crystals in HSE06, plus any spin–orbit shift from r²SCAN in VASP, lined up by the atoms' potentials in each slab's middle, and followed to the interface along any field there.", "check_against_measurements": {"summary": "The valence offsets were compared with published measurements on 103 pairs, whatever face was measured, and the conduction offsets on 40, many of them derived from measured gaps. They were 0.91 and 0.93 eV off (root mean square). Half of the valence offsets were within 0.38 eV, but 19 missed by over 1 eV, and the worst by 3.9 eV. Sorted afterwards, those with a face that is said to be made neutral by a partly filled plane, or with a warning of a field, did no better than predicting no change, and those with a gap of over 6 eV were about 1.2 eV off. The work and the dipole are unchecked. About a fifth of the library was added after this comparison: most of its magnets, ordered alloys and semimetals, every crystal of over 24 atoms, and those with Pr, Nd or a noble gas.", "properties": {"valence offset": {"bar": "missed, with a mean error in a change of 0.92 eV, against a bar of 0.35 and 1.76 for predicting no change", "least_change_taken_as_resolved": "0.95 eV"}, "conduction offset": {"bar": "missed, with a mean error in a change of 0.70 eV, against a bar of 0.35 and 1.42 for predicting no change", "least_change_taken_as_resolved": "0.95 eV"}}}, "warnings": ["Nothing tests how far the two crystals would react in time, or whether this interface could be grown. Other faces, endings or oxygen contents can give very different values."], "substrate": {"formula": "Ac2O3", "space_group": "P-3m1", "lattice_lengths_A": [4.085, 4.085, 6.266], "face": "(0001)", "cells_in_the_ending": 1, "outer_planes_before_relaxing": "O, Ac at 0.7 Å, O at 2.2 Å", "on_the_relaxed_bare_face": "each element's outermost atom lies at a depth of 0.0 Å for O and 0.6 Å for Ac", "hse06_gap_eV": 4.88, "r2scan_rvv10_gap_without_spin_orbit_coupling_eV": 4.04, "spin_orbit_coupling_included": true, "bare_ionisation_energy_eV": 5.78, "bare_electron_affinity_eV": 0.9}, "film": {"formula": "SrZn2As2", "space_group": "P-3m1", "lattice_lengths_A": [4.202, 4.202, 7.247], "face": "(0001)", "cells_in_the_ending": 1, "outer_planes_before_relaxing": "Zn, As at 0.7 Å, Sr at 2.7 Å", "on_the_relaxed_bare_face": "each element's outermost atom lies at a depth of 0.0 Å for Zn, 0.4 Å for As and 2.5 Å for Sr", "note": "The lattice lengths are the unstrained crystal's, and the bare levels the strained film's.", "hse06_gap_eV": 1.09, "r2scan_rvv10_gap_without_spin_orbit_coupling_eV": 0.73, "spin_orbit_coupling_included": true, "bare_ionisation_energy_eV": 4.63, "bare_electron_affinity_eV": 3.54}, "fit": "1 cell of SrZn₂As₂(0001) on 1 of Ac₂O₃(0001), with [1-210] along [11-20], in 14.4 Å² and 35 atoms; the film is strained by −2.8% and −2.8% in the plane and +1.8% along its normal", "values": {"valence_offset_eV": 3.13, "conduction_offset_eV": -0.67, "work_of_separation_J_per_m2": 1.53, "shortest_distance_across_A": 2.05, "interface_dipole_eV": 1.97, "alignment": "straddling (type I), with the lower conduction edge in SrZn₂As₂ and the higher valence edge in SrZn₂As₂"}, "standard_errors": {}, "definitions": {"valence_offset_eV": "The film's valence edge less the substrate's.", "conduction_offset_eV": "The film's conduction edge less the substrate's.", "work_of_separation_J_per_m2": "The energy to part the interface into two relaxed slabs, with the film still strained.", "shortest_distance_across_A": "The shortest distance between an atom of the substrate and one of the film.", "interface_dipole_eV": "How far joining raises the film's levels against the substrate's, from where a common vacuum level puts them."}, "search": ["the learned potential PET-MAD, with D3's dispersion, relaxed 32 placings, and has a work of separation of 1.82 J/m² for this one", "Ac₂O₃ ends, before relaxing and in one cell of its face, in O, Ac at 0.7 Å, O at 2.2 Å", "SrZn₂As₂ ends, before relaxing and in one cell of its face, in Zn, As at 0.7 Å, Sr at 2.7 Å"], "other_endings": [], "bonding": "shortest distance across 2.05 Å (Zn–O, the film's atom first); contacts within 1.17 times their covalent radii and 0.7 Å of both atoms' shortest: Zn–O 6.9 per nm² at 2.05 Å, As–Ac 6.9 per nm² at 3.29 Å", "structure": {"cell_A": [[4.085, 0.0, 0.0], [-2.042, 3.538, 0.0], [0.0, 0.0, 60.48]], "symbols": "O Ac O Ac O O Ac O Ac O O Ac O Ac O Zn As Sr As Zn Zn As Sr As Zn Zn As Sr As Zn Zn As Sr As Zn", "substrate_atoms": 15, "positions_from_the_learned_potential_A": [[-0.01, 2.36, 7.38], [2.03, 1.18, 7.88], [4.08, 0.0, 9.45], [-0.0, 2.36, 10.88], [2.04, 1.18, 11.59], [-0.0, 2.36, 13.36], [2.04, 1.18, 14.05], [0.0, 0.0, 15.58], [-0.0, 2.36, 17.11], [2.04, 1.18, 17.81], [0.0, 2.36, 19.58], [2.04, 1.18, 20.28], [-2.03, 3.53, 21.69], [0.02, 2.33, 23.23], [2.06, 1.16, 23.71], [0.04, 2.33, 53.1], [2.08, 1.14, 52.71], [-2.01, 3.51, 50.57], [0.04, 2.33, 48.57], [2.08, 1.15, 47.81], [0.04, 2.33, 45.96], [2.08, 1.15, 45.2], [-2.0, 3.5, 43.2], [0.04, 2.33, 41.2], [2.08, 1.15, 40.44], [0.04, 2.33, 38.58], [2.08, 1.15, 37.82], [-2.0, 3.5, 35.82], [0.04, 2.33, 33.82], [2.08, 1.15, 33.06], [0.04, 2.33, 31.21], [2.08, 1.15, 30.44], [-2.01, 3.51, 28.5], [0.03, 2.33, 26.43], [2.08, 1.15, 25.8]], "relaxed_positions_A": [[-0.01, 2.36, 7.38], [2.03, 1.18, 7.88], [4.08, 0.0, 9.45], [-0.0, 2.36, 10.88], [2.04, 1.18, 11.59], [0.0, 2.36, 13.36], [2.04, 1.18, 14.05], [0.0, 0.0, 15.58], [0.0, 2.36, 17.11], [2.04, 1.18, 17.81], [0.0, 2.36, 19.63], [2.04, 1.18, 20.32], [-2.04, 3.54, 21.84], [0.0, 2.35, 23.37], [2.05, 1.18, 23.95], [0.0, 2.35, 53.32], [2.05, 1.17, 52.93], [-2.04, 3.53, 50.79], [0.0, 2.35, 48.79], [2.05, 1.17, 48.03], [0.01, 2.35, 46.18], [2.05, 1.17, 45.42], [-2.04, 3.53, 43.42], [0.0, 2.35, 41.42], [2.05, 1.17, 40.66], [0.01, 2.35, 38.8], [2.05, 1.17, 38.04], [-2.04, 3.53, 36.04], [0.0, 2.35, 34.04], [2.05, 1.17, 33.28], [0.01, 2.35, 31.43], [2.05, 1.17, 30.68], [-2.04, 3.53, 28.68], [0.0, 2.35, 26.66], [2.05, 1.18, 25.99]], "largest_force_eV_per_A": 0.04}, "run_times": ["structure search with the learned potential PET-MAD and D3 (35 atoms): 140 s on 16 vCPUs (AMD EPYC).", "r²SCAN+rVV10 potentials and edges of a bulk crystal in our DFT code (5 atoms): 3 s on 16 vCPUs (AMD EPYC).", "HSE06 band edges of a bulk crystal in our DFT code (5 atoms): 62 s on 16 vCPUs (AMD EPYC).", "r²SCAN+rVV10 potentials and edges of a bulk crystal in our DFT code (5 atoms): 5 s on 16 vCPUs (AMD EPYC).", "HSE06 band edges of a bulk crystal in our DFT code (5 atoms): 7 s on 16 vCPUs (AMD EPYC).", "r²SCAN+rVV10 relaxation of a slab in our DFT code, 2 runs (15 to 35 atoms): 82 to 856 s each on 16 vCPUs (AMD EPYC, Intel Xeon).", "r²SCAN+rVV10 single point of a slab in our DFT code, 2 runs (15 to 35 atoms): 24 to 210 s each on 16 vCPUs (Intel Xeon).", "r²SCAN+rVV10 relaxation of a slab in our DFT code (20 atoms): 37 s on 16 vCPUs (Intel Xeon).", "r²SCAN+rVV10 single point of a slab in our DFT code (20 atoms): 20 s on 16 vCPUs (Intel Xeon)."]}